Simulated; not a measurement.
{"series": "A film of wurtzite Al₀.₆₇Sc₀.₃₃N (0001), 8 cation planes thick, at the polar bulk's lattice, between two like electrodes, polarised upwards, with one N vacancy in the layer of cation plane 5", "what_changes": "both electrodes", "about": "These values are gathered from the members' own records, and the series may have further members that aren't given here. A pair of members is compared in the methods that have both. The methods disagree on it if two put it in opposite orders, each by more than any stated margin, and it's otherwise too close to tell if one is within that margin. Signs are counted likewise. A percentage is null where the mean size is within the margin. Agreement between methods doesn't show that they're right.", "quantities": [{"quantity": "the energy to make the defect, in eV, against half of N₂", "methods_and_checks": ["Each is a shorted, periodic stack at 0 K, relaxed in r²SCAN+rVV10 in VASP from one domain, with interfaces that the learned potential PET-MAD proposed. The other methods are single points on that structure. The electrodes are strained onto the film, by amounts and in cells that can differ between members. An alloy is one ordered arrangement. A stack with an electrode of pure Fe, Co or Ni has collinear spin, and any other has no spin, even if it's magnetic. A defect can trade electrons with the electrodes, and a charged one is then a sheet of charge, which can cost more than a dilute one would. These energies have no measured values to be checked against. Faces of nearly the same energy can have very different barriers, and the search can miss a lower one. Between HfO₂, Hf₀.₅Zr₀.₅O₂ and ZrO₂ on one electrode, beyond the usual shift between those films, 30% of the barriers differed by over 0.25 eV (14% of their mean), and the worst by 2.5 eV, which can reverse the change on switching. So such a difference may come from the face that was found, and not from the film or electrode."], "members": [{"member": "Al(111)", "note": "There is one in 55 Å², and the emptied site is 9.3 Å above the bottom cation plane. Its cell has 55 Å², with an electrode strained by up to 1%. It has doubts on a distorted electrode.", "r²SCAN+rVV10": 4.98, "PBEsol": 4.43, "LDA": 4.86, "RPBE": 3.96}, {"member": "Mo(110)", "note": "There is one in 83 Å², and the emptied site is 9.5 Å above the bottom cation plane. Its cell has 83 Å², with an electrode strained by up to 4%.", "r²SCAN+rVV10": 4.77, "PBEsol": 4.29, "LDA": 4.75, "RPBE": 3.68}, {"member": "Pt(111)", "note": "There is one in 55 Å², and the emptied site is 9.3 Å above the bottom cation plane. Its cell has 55 Å², with an electrode strained by up to 2%.", "r²SCAN+rVV10": 4.02, "PBEsol": 3.58, "LDA": 3.98, "RPBE": 3.13}, {"member": "Ti-ended TiN(111)", "note": "There is one in 55 Å², and the emptied site is 9.3 Å above the bottom cation plane. Its cell has 55 Å², with an electrode strained by up to 6%.", "r²SCAN+rVV10": 4.9, "PBEsol": 4.34, "LDA": 4.77, "RPBE": 3.84}], "agreement": {"margin": 0.05, "all methods": {"on_each_member's_sign": {"agree": 4, "disagree": 0}, "on_each_pair's_order": {"agree": 5, "disagree": 0, "too_close_to_tell": 1}}, "PBEsol against r²SCAN+rVV10": {"on_each_member's_sign": {"agree": 4, "disagree": 0}, "on_each_pair's_order": {"agree": 5, "disagree": 0, "too_close_to_tell": 1}, "mean_difference": -0.508, "mean_absolute_difference_as_percent_of_the_mean_size": 10.9, "mean_absolute_difference_in_changes_between_members_as_percent_of_their_mean_size": 14.3}, "LDA against r²SCAN+rVV10": {"on_each_member's_sign": {"agree": 4, "disagree": 0}, "on_each_pair's_order": {"agree": 5, "disagree": 0, "too_close_to_tell": 1}, "mean_difference": -0.0775, "mean_absolute_difference_as_percent_of_the_mean_size": 1.7, "mean_absolute_difference_in_changes_between_members_as_percent_of_their_mean_size": 13.6}, "RPBE against r²SCAN+rVV10": {"on_each_member's_sign": {"agree": 4, "disagree": 0}, "on_each_pair's_order": {"agree": 6, "disagree": 0}, "mean_difference": -1.02, "mean_absolute_difference_as_percent_of_the_mean_size": 21.7, "mean_absolute_difference_in_changes_between_members_as_percent_of_their_mean_size": 21.3}}}]}